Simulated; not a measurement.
{"property": "segregation of a dopant, solute or vacancy to a planar fault", "host": "SiC", "host_structure": "6H", "fault": "single Shockley stacking fault (4,2) on (0 0 0 1)", "guest": "Ge on a site of Si, neutral", "series": ["Guests on sites of Si at the single Shockley stacking fault (4,2) on (0 0 0 1) in 6H-SiC"], "definition": "A segregation energy is that of the cell with the guest at a site, less that with it at the reference, 14.2 Å from the fault's middle. A negative one means that the fault binds the guest. The fault's numbers are Zhdanov's, counted towards the Si face. The record is for this charge alone, which needn't be the stable one. The perfect crystal has three unlike sites, of which two were tried far from the fault, and the reference is the lower, which is hexagonal. Far from the fault the cubic one lies 0.031 eV higher in r²SCAN, and that much of such a site's energy isn't the fault's doing.", "method": "r²SCAN, with plane waves and PAW, in a fixed periodic cell of 288 sites, in which the faults lie 30 Å apart and the guest 10.7 Å from its images. The learned potential PET-MAD, which knows no charge, relaxed 24 starts, with the guest or its neighbours pushed off each site. r²SCAN relaxed every atom, from each ideal site, shaken and without symmetry. The plane waves faded out smoothly about a cutoff of 390 eV, with Gaussian smearing of 0.01 eV, and energies are taken to zero width. The k-mesh was 2×2×1, shifted off Γ. The DFT code's search for lower electronic states ran on each final structure, and included magnetic ones. HSE06 and PBEsol repeated the main sites as single points on r²SCAN's structures, at 390 and 390 eV. The structures were scaled by 1.000 for PBEsol, which brings the pure host to that functional's own volume. There is no spin–orbit coupling, and no vibration or temperature. Neighbours are listed out to 2.30 Å, or to 1.22 times the nearest one's distance if that is more.", "known_errors": "No segregation energy has been checked against a measurement. Wider or longer cells moved ten guests' energies by 0.003 eV (3%) on average, and at most by 0.019. A search with about three times the starts, and harder shakes, changed one of 32 cases drawn at random by over 0.01 eV: an interstitial H, by 0.08. None of those guests had a lone pair.", "segregation_energy_on_the_site_nearest_the_fault's_middle_eV": {"r2SCAN": 0.02, "HSE06": 0.02, "PBEsol": 0.02}, "agreement": "The methods agree on the sign. They span 0, or 0% of their mean size.", "lowest_site_near_the_fault": {"height_ang": 1.57, "segregation_energy_eV": {"r2SCAN": 0.0, "HSE06": 0.0, "PBEsol": 0.0}}, "sites": [{"height_ang": -0.95, "segregation_energy_eV": {"r2SCAN": 0.02, "HSE06": 0.02, "PBEsol": 0.02}, "r2SCAN": {"without_the_guest": {"stacking": "cubic", "neighbours_ang": "4 C at 1.886", "bader_charge_e": 2.89}, "neighbours_ang": "3 C at 1.953, 1 C at 1.958", "move_off_the_site_ang": 0.0, "bader_charge_e": 1.55, "gap_on_a_mesh_that_misses_the_band_edges_eV": 2.57}}, {"height_ang": 1.57, "segregation_energy_eV": {"r2SCAN": 0.0, "HSE06": 0.0, "PBEsol": 0.0}, "r2SCAN": {"without_the_guest": {"stacking": "hexagonal", "neighbours_ang": "3 C at 1.886, 1 C at 1.894", "bader_charge_e": 2.89}, "neighbours_ang": "3 C at 1.955, 1 C at 1.963", "move_off_the_site_ang": 0.0, "bader_charge_e": 1.54, "gap_on_a_mesh_that_misses_the_band_edges_eV": 2.56}}, {"height_ang": -3.47, "segregation_energy_eV": {"r2SCAN": 0.018}, "r2SCAN": {"without_the_guest": {"stacking": "cubic", "neighbours_ang": "4 C at 1.886", "bader_charge_e": 2.89}, "neighbours_ang": "3 C at 1.954, 1 C at 1.959", "move_off_the_site_ang": 0.0, "bader_charge_e": 1.54, "gap_on_a_mesh_that_misses_the_band_edges_eV": 2.56}}, {"height_ang": 4.09, "segregation_energy_eV": {"r2SCAN": 0.033}, "r2SCAN": {"without_the_guest": {"stacking": "cubic", "neighbours_ang": "4 C at 1.885", "bader_charge_e": 2.9}, "neighbours_ang": "4 C at 1.953", "move_off_the_site_ang": 0.01, "bader_charge_e": 1.57, "gap_on_a_mesh_that_misses_the_band_edges_eV": 2.54}}, {"height_ang": -13.54, "segregation_energy_eV": {"r2SCAN": 0.031}, "r2SCAN": {"without_the_guest": {"stacking": "cubic", "neighbours_ang": "4 C at 1.885", "bader_charge_e": 2.9}, "neighbours_ang": "4 C at 1.954", "move_off_the_site_ang": 0.01, "bader_charge_e": 1.56, "gap_on_a_mesh_that_misses_the_band_edges_eV": 2.53}}, {"height_ang": 14.16, "role": "the reference", "stands_at_eV": 0.0, "r2SCAN": {"without_the_guest": {"stacking": "hexagonal", "neighbours_ang": "3 C at 1.886, 1 C at 1.894", "bader_charge_e": 2.88}, "neighbours_ang": "3 C at 1.955, 1 C at 1.963", "move_off_the_site_ang": 0.0, "bader_charge_e": 1.54, "gap_on_a_mesh_that_misses_the_band_edges_eV": 2.54}}], "relaxation_volume_at_the_reference_from_the_cell's_pressure_r2SCAN_ang3": 3.0, "clean_fault_r2SCAN": {"energy_mJ_per_m2": 2.3, "expansion_along_the_normal_ang": 0.0, "volume_for_each_site_ang3": 10.33}, "perfect_crystal_r2SCAN": {"space_group": "P6_3mc (186)", "unstrained_cell_to_which_the_indices_refer": {"a_ang": 3.079, "b_ang": 3.079, "c_ang": 15.107, "alpha": 90.0, "beta": 90.0, "gamma": 120.0}, "bulk_modulus_at_fixed_shape_and_sites_GPa": 227, "unstrained_gap_eV": 2.4}, "structures_r2SCAN": {"about": "The atoms are those nearest the guest, in Å from it, with z along the fault's normal.", "cell_ang": [[9.236, -5.332, 0.0], [0.0, 10.664, 0.0], [-1.539, -0.889, 30.214]], "at_a_height_of_-0.95_ang": ["Ge 0.000 0.000 0.000", "C -1.595 -0.921 -0.650", "C 1.595 -0.921 -0.650", "C 0.000 1.842 -0.650", "C 0.000 0.000 1.958", "Si 1.544 2.680 -0.001", "Si 3.093 -0.003 -0.001", "Si -1.549 -2.677 -0.001", "Si 1.549 -2.677 -0.001", "Si -3.093 -0.003 -0.001", "Si -1.544 2.680 -0.001", "Si -1.549 -0.894 -2.527", "Si 1.549 -0.894 -2.527", "Si 0.000 1.789 -2.527", "Si -1.545 0.892 2.536", "Si 1.545 0.892 2.536", "Si 0.000 -1.784 2.536"], "at_the_reference": ["Ge 0.000 0.000 0.000", "C -1.595 -0.921 -0.656", "C 1.595 -0.921 -0.656", "C 0.000 1.842 -0.656", "C 0.000 0.000 1.963", "Si 1.543 2.681 -0.002", "Si 3.093 -0.004 -0.002", "Si -1.550 -2.677 -0.002", "Si 1.550 -2.677 -0.002", "Si -3.093 -0.004 -0.002", "Si -1.543 2.681 -0.002", "Si -1.545 -0.893 2.534", "Si -1.549 -0.894 -2.533", "Si 1.546 -0.893 2.534", "Si 1.549 -0.894 -2.533", "Si 0.000 1.784 2.534", "Si 0.000 1.789 -2.533"]}, "run_times": ["r²SCAN relaxation of the perfect crystal, in the DFT code (12 atoms): 18 s on 8 vCPUs (AMD EPYC).", "r²SCAN relaxation of a fault, with single points of it and of the perfect crystal, in the DFT code (24 atoms): 81 s on 16 vCPUs (Intel Xeon 6975P-C).", "a search of a guest's sites and forms on the learned potential PET-MAD (288 atoms): 109 s on 16 vCPUs (Intel Xeon).", "r²SCAN runs of the wide cell without a guest, in the DFT code, 2 runs (288 atoms): 27 to 174 s each on 16 vCPUs (AMD EPYC 9755).", "r²SCAN relaxation and single point of a guest at one site, in the DFT code, 6 runs (288 atoms): 160 to 370 s each on 16 vCPUs (AMD EPYC, Intel Xeon).", "HSE06 single points on r²SCAN's structures, in the DFT code (288 atoms): 1,324 s on 32 vCPUs (AMD EPYC 9755).", "PBEsol search for the perfect crystal's volume, in the DFT code (12 atoms): 4 s on 8 vCPUs (AMD EPYC).", "PBEsol single points on r²SCAN's structures, in the DFT code, 3 runs (288 atoms): 123 to 167 s each on 16 vCPUs (Intel Xeon, Intel Xeon 6975P-C)."]}